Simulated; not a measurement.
{"property": "how strain changes a point defect's energies", "host": "4H-SiC", "formula": "SiC", "defect": "Mg on a site of Si paired with vanadium on a site of Si", "symbol": "Mg_Si–V_Si", "method": "Plane-wave PAW DFT, in a supercell of 400 sites with one k-point at Γ, Gaussian smearing of 0.01 eV and no symmetry, at 0 K and without vibrations, dispersion or spin–orbit coupling. Each charge starts from its own lowest site, structure and spin, which a search of many sites, rebonded shapes and random moves had found in r²SCAN and HSE06, without strain and with an older build. HSE06 relaxed the atoms to 0.005 eV/Å without strain, and to 0.01 at each strain of the series. DD-r²SCAN and r²SCAN each moved the atoms again, without strain. Each method has its own lattice and elastic constants, and its cutoff's middle is 390 eV in HSE06, 450 eV in DD-r²SCAN and 450 eV in r²SCAN. DD-r²SCAN is a dielectric-dependent global hybrid on r²SCAN, whose 15.1% of exact exchange is the inverse of r²SCAN's optical permittivity. G₀W₀ gives only the slope of the host's gap, on r²SCAN's orbitals and lattice and among 6×6×2 k-points. Each relaxed cell was searched for lower electronic states, with an open shell's net spin held. A strained one starts from the unstrained structure and magnetic order, so another form may come lower under strain. Dipoles come from the stress less the perfect supercell's, averaged over the defect's own symmetry. Charged formation energies have Kumagai and Oba's correction, with r²SCAN's static permittivity and its slope in the strain. Their dipoles take the band edge's own slope, in place of the program's estimated offset.", "known_error": "Against measurements, and as a share of their mean size, HSE06 missed the volumes of 12 dopants in Si, Ge, GaAs and diamond by 20% on average, the pressure shifts of 16 levels in Si, Ge, GaAs and InP by 19%, and the traceless dipoles of 6 defects in Si and diamond by 26%, with every clear sign right. Most of those levels' shifts are largely the band's own. No other host was checked, and so no oxide or nitride.", "definitions": "Strain and stress are positive in tension. The conventional cell's a lies along x and its b in the plane of x and y, and tensors are listed as xx, yy, zz, yz, xz and xy. The elastic dipole is minus the formation energy's slope in the strain, with the atoms' chemical potentials fixed. The relaxation volume is that energy's slope in the pressure, where 1 Å³ is 6.24 meV/GPa. It's the crystal's change of volume at a fixed number of sites. An atom's listed neighbours are only its nearest, and may leave out bonds that are over about a tenth longer. A charged defect's values depend on where its electrons go, and have the Fermi level tied to the valence band's top unless they name the conduction band. Where a strain splits either edge, dipoles and slopes take its mean, while the series takes the highest valence state and the lowest conduction one. Under biaxial strain the crystal is a film on the named plane with a free face, and under uniaxial stress a bar along the named direction with free sides, both by linear elasticity. Slopes are for the printed orientation under each equivalent plane or direction. The series takes at each sign the one that lowers the energy most, as if the defect could turn. Each charge is oriented and turned by itself, so the difference of two charges' printed slopes needn't be a level's. The values hold only for the printed form and its copies under the host's symmetry. Any form on an unlike site or along an unlike bond (basal instead of along c, or the reverse) wasn't strained, though it can lie close in energy and have slopes of the other sign.", "notes": ["By the search it can also take the charge +1, at which it wasn't strained."], "host_crystal": {"space_group": "P6_3mc", "a_b_c_Å": {"HSE06": [3.073, 3.073, 10.056], "DD-r²SCAN": [3.069, 3.069, 10.048], "r²SCAN": [3.078, 3.078, 10.077]}, "volume_per_atom_Å3": {"HSE06": 10.28, "DD-r²SCAN": 10.25, "r²SCAN": 10.33}, "bulk_modulus_GPa": {"HSE06": 233, "DD-r²SCAN": 235, "r²SCAN": 227}, "elastic_constants_in_HSE06_GPa": {"C11": 528, "C12": 115, "C13": 58, "C33": 577, "C44": 171, "C66": 207}, "band_gap_eV": {"HSE06": 3.15, "DD-r²SCAN": 3.51, "r²SCAN": 2.61}, "gap_under_pressure_meV_per_GPa": {"HSE06": 2.4, "DD-r²SCAN": 3.0, "r²SCAN": 2.2, "G₀W₀": 4.4}, "dipole_to_add_per_unit_charge_for_the_conduction_band_in_HSE06_eV": [-2.6, -2.6, 6.7, 0.0, 0.0, 0.0]}, "states": [{"charge": 0, "net_spin_μB": 1, "structure_in_HSE06": {"point_group_within_0.04_Å": "m", "in_words": "One Mg has 4 C at 2.06 to 2.17 Å, and lies on a site of Si, which in the perfect crystal has 4 neighbours at a mean 1.88 Å. One V has 4 C at 1.81 to 1.93 Å, and lies on a site of Si, which in the perfect crystal has 4 neighbours at a mean 1.89 Å. The largest moments, in μB, are 0.41 on C.", "nearest_atoms_Å": ["V 0.00 -0.87 1.27", "Mg 0.00 0.87 -1.27", "C 0.00 0.91 0.87", "C 1.58 -1.76 0.62", "C -1.58 -1.76 0.62", "C 0.00 -0.86 3.20", "C 1.71 -0.05 -1.95", "C -1.71 -0.05 -1.95", "C 0.00 2.92 -1.96"]}, "Bader_charges_and_volumes_in_HSE06": "Mg +1.63 e and 5.1 Å³; V +1.70 e and 8.3 Å³; the perfect host's C -2.87 e and 16.3 Å³; the perfect host's Si +2.87 e and 4.3 Å³", "elastic_dipole_eV": {"HSE06": [18.3, 9.3, 13.0, 0.5, 0.0, 0.0], "DD-r²SCAN": [18.7, 9.7, 13.2, 0.5, 0.0, 0.0], "r²SCAN": [18.4, 9.3, 12.8, 0.4, 0.0, 0.0]}, "relaxation_volume_Å3": {"HSE06": 9.3, "DD-r²SCAN": 9.4, "r²SCAN": 9.5}, "slopes_of_the_formation_energy": {"meV_per_%_of_biaxial_strain": {"(0 0 1)": {"HSE06": -251, "DD-r²SCAN": -259, "r²SCAN": -254}}, "meV_per_%_of_strain_under_uniaxial_stress": {"[1 0 0]": {"HSE06": -153, "DD-r²SCAN": -157, "r²SCAN": -156}, "[1 1 0], [0 1 0]": {"HSE06": -72, "DD-r²SCAN": -76, "r²SCAN": -74}}}}, {"charge": -1, "net_spin_μB": 0, "structure_in_HSE06": {"point_group_within_0.1_Å": "m", "in_words": "One V has 4 C at 1.80 to 1.96 Å, and lies on a site of Si, which in the perfect crystal has 4 neighbours at a mean 1.89 Å. One Mg has 4 C at 2.07 to 2.15 Å, and lies on a site of Si, which in the perfect crystal has 4 neighbours at a mean 1.88 Å.", "nearest_atoms_Å": ["V 0.00 -0.92 -1.24", "Mg 0.00 0.92 1.24", "C 0.00 -1.11 0.55", "C -1.59 -1.80 -1.87", "C 1.59 -1.80 -1.87", "C 0.00 0.94 -1.83", "C -1.72 1.88 0.60", "C 1.72 1.88 0.60", "C 0.00 0.88 3.34"]}, "Bader_charges_and_volumes_in_HSE06": "V +1.70 e and 8.3 Å³; Mg +1.64 e and 4.9 Å³", "elastic_dipole_eV": {"HSE06": [14.7, 14.3, 12.5, -0.1, 0.0, 0.0], "DD-r²SCAN": [15.0, 14.5, 12.8, -0.1, 0.0, 0.0], "r²SCAN": [14.6, 13.9, 12.7, -0.2, 0.0, 0.0]}, "relaxation_volume_Å3": {"HSE06": 9.5, "DD-r²SCAN": 9.6, "r²SCAN": 9.7}, "relaxation_volume_with_the_Fermi_level_at_the_conduction_band_Å3": {"HSE06": 9.1, "DD-r²SCAN": 9.1, "r²SCAN": 9.3}, "slopes_of_the_formation_energy": {"meV_per_%_of_biaxial_strain": {"(0 0 1)": {"HSE06": -264, "DD-r²SCAN": -272, "r²SCAN": -263}}, "meV_per_%_of_strain_under_uniaxial_stress": {"[1 0 0]": {"HSE06": -107, "DD-r²SCAN": -111, "r²SCAN": -109}, "[1 1 0], [0 1 0]": {"HSE06": -103, "DD-r²SCAN": -107, "r²SCAN": -103}}}}, {"charge": -2, "net_spin_μB": 1, "structure_in_HSE06": {"point_group_within_0.04_Å": "1", "in_words": "One V has 4 C at 1.84 to 2.01 Å, and lies on a site of Si, which in the perfect crystal has 4 neighbours at a mean 1.88 Å. One Mg has 4 C at 2.08 to 2.11 Å, and lies on a site of Si, which in the perfect crystal has 4 neighbours at a mean 1.88 Å. The largest moments, in μB, are 0.96 on V.", "nearest_atoms_Å": ["V -0.76 -1.31 -0.01", "Mg 0.76 1.31 0.01", "C 0.83 -0.67 -0.70", "C -2.40 -0.40 -0.63", "C -0.76 -3.22 -0.63", "C -0.77 -1.33 1.99", "C -0.94 2.30 -0.67", "C 2.47 2.29 -0.66", "C 0.77 1.32 2.11"]}, "Bader_charges_and_volumes_in_HSE06": "V +1.64 e and 8.7 Å³; Mg +1.64 e and 4.9 Å³", "elastic_dipole_eV": {"HSE06": [16.5, 13.4, 21.7, 0.6, -0.1, -2.8], "DD-r²SCAN": [16.9, 13.7, 22.0, 0.6, -0.1, -2.9], "r²SCAN": [16.1, 12.8, 21.3, 0.6, -0.1, -2.8]}, "relaxation_volume_Å3": {"HSE06": 11.9, "DD-r²SCAN": 12.0, "r²SCAN": 11.8}, "relaxation_volume_with_the_Fermi_level_at_the_conduction_band_Å3": {"HSE06": 11.1, "DD-r²SCAN": 11.0, "r²SCAN": 11.1}, "slopes_of_the_formation_energy": {"meV_per_%_of_biaxial_strain": {"(0 0 1)": {"HSE06": -256, "DD-r²SCAN": -266, "r²SCAN": -251}}, "meV_per_%_of_strain_under_uniaxial_stress": {"[1 0 0]": {"HSE06": -120, "DD-r²SCAN": -125, "r²SCAN": -120}, "[1 1 0]": {"HSE06": -62, "DD-r²SCAN": -66, "r²SCAN": -61}, "[0 1 0]": {"HSE06": -122, "DD-r²SCAN": -126, "r²SCAN": -120}}}}], "levels": [{"transition": "(0/-1)", "notes": ["These charges' lowest forms are different centres, on unlike sites, along unlike axes or with their parts exchanged. So this level and its shifts hold only if the defect can move from one to the other."], "above_the_valence_band_eV": {"HSE06": 0.79, "DD-r²SCAN": 0.95, "r²SCAN": 0.54}, "growth_of_its_distance_from_the_valence_band_meV_per_GPa": {"HSE06": 1, "DD-r²SCAN": 1, "r²SCAN": 1}, "growth_of_its_distance_from_the_conduction_band_meV_per_GPa": {"HSE06": 1, "DD-r²SCAN": 2, "r²SCAN": 1}}, {"transition": "(-1/-2)", "notes": ["These charges' lowest forms are different centres, on unlike sites, along unlike axes or with their parts exchanged. So this level and its shifts hold only if the defect can move from one to the other."], "above_the_valence_band_eV": {"HSE06": 2.03, "DD-r²SCAN": 2.17, "r²SCAN": 1.88}, "growth_of_its_distance_from_the_valence_band_meV_per_GPa": {"HSE06": 15, "DD-r²SCAN": 15, "r²SCAN": 13}, "growth_of_its_distance_from_the_conduction_band_meV_per_GPa": {"HSE06": -12, "DD-r²SCAN": -12, "r²SCAN": -11}}], "agreement_of_the_methods": "Each of the defect's volumes and slopes has 3 methods. Of the 17 that aren't close to zero, they agree on every sign, and their range is a median 3% of the largest size. They agree on the order of the charges' volumes.", "series_in_HSE06": {"hydrostatic_pressure": {"volume_change_%": [-1.5, 0.0, 1.5], "pressure_GPa": [3.6, 0.0, -3.38], "band_gap_eV": [3.154, 3.146, 3.137], "charge_0": {"change_in_formation_energy_meV": [204, 0, -202], "mean_distance_from_Mg_to_its_4_nearest_C_Å": [2.092, 2.106, 2.12], "mean_distance_from_V_to_its_4_nearest_C_Å": [1.892, 1.901, 1.909]}, "charge_-1": {"change_in_formation_energy_meV": [208, 0, -206], "mean_distance_from_V_to_its_4_nearest_C_Å": [1.891, 1.9, 1.908], "mean_distance_from_Mg_to_its_4_nearest_C_Å": [2.081, 2.094, 2.108]}, "charge_-2": {"change_in_formation_energy_meV": [260, 0, -257], "mean_distance_from_V_to_its_4_nearest_C_Å": [1.948, 1.958, 1.967], "mean_distance_from_Mg_to_its_4_nearest_C_Å": [2.078, 2.091, 2.105]}, "(0/-1)_between_different_centres_above_the_valence_band_eV": [0.795, 0.791, 0.788], "(-1/-2)_between_different_centres_above_the_valence_band_eV": [2.084, 2.032, 1.98]}, "biaxial_strain_on_(0 0 1)": {"strain_%": [-2.0, -1.0, 0.0, 1.0, 2.0], "stress_GPa": [-13.71, -6.58, 0.0, 6.06, 11.62], "volume_change_per_unit_strain": 1.8, "band_gap_eV": [2.986, 3.073, 3.146, 3.145, 3.042], "rise_of_the_valence_top_beyond_its_mean_slope_meV": [14, 3, 0, 62, 158], "charge_0": {"change_in_formation_energy_meV": [461, 241, 0, -259, -532], "mean_distance_from_Mg_to_its_4_nearest_C_Å": [2.071, 2.088, 2.106, 2.124, 2.143], "mean_distance_from_V_to_its_4_nearest_C_Å": [1.879, 1.89, 1.901, 1.912, 1.924]}, "charge_-1": {"change_in_formation_energy_meV": [488, 255, 0, -332, -706], "mean_distance_from_V_to_its_4_nearest_C_Å": [1.877, 1.888, 1.9, 1.912, 1.924], "mean_distance_from_Mg_to_its_4_nearest_C_Å": [2.06, 2.077, 2.094, 2.113, 2.131]}, "charge_-2": {"change_in_formation_energy_meV": [452, 241, 0, -386, -851], "mean_distance_from_V_to_its_4_nearest_C_Å": [1.937, 1.947, 1.958, 1.969, 1.98], "mean_distance_from_Mg_to_its_4_nearest_C_Å": [2.06, 2.075, 2.091, 2.108, 2.125]}, "(0/-1)_between_different_centres_above_the_valence_band_eV": [0.818, 0.805, 0.791, 0.718, 0.617], "(-1/-2)_between_different_centres_above_the_valence_band_eV": [1.995, 2.019, 2.032, 1.977, 1.887]}, "uniaxial_stress_along_[1 0 0]_unless_another_is_named": {"strain_%": [-1.0, 0.0, 1.0], "stress_GPa": [-5.12, 0.0, 4.87], "volume_change_per_unit_strain": 0.71, "band_gap_eV": [3.04, 3.146, 3.068], "rise_of_the_valence_top_beyond_its_mean_slope_meV": [55, 0, 50], "charge_0": {"direction": ["[1 1 0]", null, "[1 0 0]"], "change_in_formation_energy_meV": [57, 0, -159], "mean_distance_from_Mg_to_its_4_nearest_C_Å": [2.098, 2.106, 2.113], "mean_distance_from_V_to_its_4_nearest_C_Å": [1.897, 1.901, 1.906]}, "charge_-1": {"direction": ["[1 1 0]", null, "[1 0 0]"], "change_in_formation_energy_meV": [42, 0, -162], "mean_distance_from_V_to_its_4_nearest_C_Å": [1.895, 1.9, 1.905], "mean_distance_from_Mg_to_its_4_nearest_C_Å": [2.087, 2.094, 2.101]}, "charge_-2": {"direction": ["[1 1 0]", null, "[0 1 0]"], "change_in_formation_energy_meV": [-52, 0, -226], "mean_distance_from_V_to_its_4_nearest_C_Å": [1.955, 1.958, 1.963], "mean_distance_from_Mg_to_its_4_nearest_C_Å": [2.085, 2.091, 2.098]}, "(0/-1)_between_different_centres_above_the_valence_band_eV": [0.776, 0.791, 0.788], "(-1/-2)_between_different_centres_above_the_valence_band_eV": [1.938, 2.032, 1.968]}}, "run_times": ["HSE06 relaxation and search for lower states of the perfect supercell, in the DFT code (400 atoms): 36 s on one H200.", "HSE06 relaxation and search for lower states, in the DFT code, 3 runs (400 atoms): 40 to 48 s each on one H100.", "HSE06 relaxations and searches for lower states under strain of the perfect supercell, in the DFT code, 4 runs (400 atoms): 63 to 113 s each on one H200.", "HSE06 relaxations and searches for lower states under strain of the perfect supercell, in the DFT code (400 atoms): 61 s on one H100.", "HSE06 relaxations and searches for lower states under strain, in the DFT code, 3 runs (400 atoms): 296 to 342 s each on one H100.", "DD-r²SCAN relaxation and search for lower states of the perfect supercell, in the DFT code (400 atoms): 45 s on one H100.", "DD-r²SCAN relaxation and search for lower states, in the DFT code, 3 runs (400 atoms): 52 to 60 s each on one H100.", "r²SCAN relaxation and search for lower states of the perfect supercell, in the DFT code (400 atoms): 122 s on 16 vCPUs (AMD EPYC).", "r²SCAN relaxation and search for lower states, in the DFT code, 3 runs (400 atoms): 305 to 392 s each on 16 vCPUs (AMD EPYC 9755, Intel Xeon 6975P-C)."]}